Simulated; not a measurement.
{"formula": "Cu3WTe4", "space_group": "P-43m", "property": "orbital make-up of the electronic states", "method": {"name": "r²SCAN+rVV10, with Löwdin's projections of the states", "program": "our DFT code", "known_error": "In our tests on 61 crystals, our DFT code and VASP agreed within 0.05 eV on a centre and 1 point on a share nine times in ten, but another choice of orbitals often changes a share by 10 to 60% of itself, and typically moves a centre by 0.1 eV, or by 0.3 for an early metal's d and 0.7 for a metal's p."}, "notes": ["Our DFT code projects the states on free atoms' orbitals, made orthogonal by Löwdin's method, and our own script averages over energy, so counts and shares are approximate.", "A shell's centre is the mean energy of the middle 80% of its filled states, over all its element's atoms, and its marks are the means around their 10% and 90% points. Its count includes its share of the bonds, so a formally empty shell has one too.", "Energies are from the Fermi level, and states are counted down to −12 eV, or −17 for W 5d, Te 5s and Te 5p. A shell may have gaps between its marks, so its centre is a mean and needn't be a level. Weight in a distant band can pull a mark far out, and the centre too.", "Densities of states are of both spins, and are converged to about 5%, except beside narrow peaks and in dips. Those at the Fermi level are averaged over about 0.1 eV, so beside a steep edge they take in its tail.", "The rest of the states lies in shells that aren't named, such as most elements' outer s, or in no orbital, as between the atoms. Most metals' empty p shells aren't projected on, so their neighbours' counts and shares take in part of that weight.", "These states are calculated without spin–orbit coupling, which would split Te 5p and W 5d.", "The remaining notes are on the crystal's structure and ground state.", "The magnetic orders were compared without spin–orbit coupling, which is strong on W, and can change which is lowest.", "r²SCAN+rVV10 can give a metal moments that are too large, or that the real one lacks, and can choose the wrong order."], "structure": {"cell": {"a": 5.826}, "sites": [["Cu", "3c", 0, 0.5, 0.5], ["W", "1b", 0.5, 0.5, 0.5], ["Te", "4e", 0.2391, 0.2391, 0.2391]], "relaxed_in": "r²SCAN+rVV10", "starting_structure": "a guess, made by putting other elements into another crystal's structure, and relaxing or resizing it with learned potentials"}, "values": {"filled_shells": {"Cu 3d": {"electrons_per_atom": 9.7, "centre_eV": -3.8, "lower_mark_eV": -4.9, "upper_mark_eV": -2.6}, "W 5d": {"electrons_per_atom": 5.2, "centre_eV": -3.6, "lower_mark_eV": -7.2, "upper_mark_eV": -1.0}, "Te 5s": {"electrons_per_atom": 1.8, "centre_eV": -12.54, "lower_mark_eV": -13.3, "upper_mark_eV": -7.8}, "Te 5p": {"electrons_per_atom": 4.4, "centre_eV": -4.25, "lower_mark_eV": -6.3, "upper_mark_eV": -1.8}}, "states_at_the_fermi_level_per_eV_per_atom": 0.54, "mean_states_per_eV_per_atom_in_ranges_from_the_fermi_level": {"−1.5 to 0 eV": 0.12, "−0.3 to 0 eV": 0.37, "0 to 0.3 eV": 0.89, "0 to 1.5 eV": 0.75}, "shares_at_the_fermi_level_percent": {"W 5d": 48, "Te 5p": 33, "Cu 3d": 8, "Te 5s": 1, "the rest": 9}, "states_at_the_fermi_level_per_eV_per_atom_of_its_element": {"Cu 3d": 0.12, "W 5d": 2.1, "Te 5s": 0.015, "Te 5p": 0.36}}, "ground_state": {"method": "r²SCAN+rVV10", "program": "our DFT code", "energy_above_hull_meV_per_atom": 77, "magnetic_order": "ferromagnetic"}, "notes_on_the_results": {"notes": ["Within 1.5 eV of the Fermi level the density of states, per eV and atom and averaged over about 0.1 eV, is highest (1.17) at +0.50 eV. It stays above half of that from +0.03 to +1.08 eV. Unaveraged, it is under 0.002, as in a gap or a very light band, from about −1.09 to −0.49 eV."]}, "run_times": {"this_property": ["Our DFT code, r²SCAN+rVV10 single point with density of states (8 atoms, 6×6×6 k-mesh, 11×11×11 k-mesh for the density of states, spin-polarised): 42 s on 16 vCPUs (AMD EPYC)."]}}